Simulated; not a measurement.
{"formula": "Y3HfSb5", "space_group": "P6_3/mcm", "property": "Bader charges", "method": {"name": "r²SCAN+rVV10, with Bader's analysis of the density", "program": "our DFT code", "known_error": "In our tests on over 100 crystals, our DFT code's and VASP's mean charges of an element differed by 0.01 e in the median, and by about 0.3 e at most, in perchlorates, where our DFT code's match a calculation with all the electrons."}, "notes": ["Sites are numbered by element in the order of the structure's list, and are given only where an element's atoms differ by 0.05 e or more.", "A Bader charge is not an oxidation state: in a salt it's usually smaller, and in an alloy it also counts how the atoms share the space.", "Our own script averages the atoms' charges, and gives any maximum of the density on a bond between two like atoms of a non-metal or metalloid to those atoms.", "Electrons between the atoms, as in an electride, count as an atom's unless the density has a maximum there.", "The values leave out spin–orbit coupling."], "structure": {"cell": {"a": 9.292, "c": 6.188}, "sites": [["Y", "6g", 0.3819, 0, 0.25], ["Hf", "2b", 0, 0, 0], ["Sb", "4d", "1/3", "2/3", 0], ["Sb", "6g", 0.7337, 0, 0.25]], "relaxed_in": "r²SCAN+rVV10", "starting_structure": "a guess, made by putting other elements into another crystal's structure, and relaxing or resizing it with learned potentials"}, "values": {"mean_charges_e": {"Y": 1.67, "Hf": 1.31, "Sb": -1.26}, "charges_of_unlike_sites_e": {"Sb1": -1.05, "Sb2": -1.41}, "mean_basin_volumes_Å3": {"Y": 16.6, "Hf": 15.8, "Sb": 33.2}}, "ground_state": {"method": "r²SCAN+rVV10", "program": "our DFT code", "energy_above_hull_meV_per_atom": 86, "magnetic_order": "none"}, "run_times": {"this_property": ["Our DFT code, r²SCAN+rVV10 single point with Bader charges (18 atoms, 216 k-points): 22 s on 16 vCPUs (Intel Xeon)."]}}